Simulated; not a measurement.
{"material": "Fdd2 Au₂O₃(010) on F-43m ZnS(110)", "family": "junctions of semiconductors and insulators", "design": {"substrate": "ZnS", "film": "Au2O3", "fit": 1}, "method": "One abrupt interface between two stoichiometric slabs in vacuum, at 0 K, with the film strained to the substrate. Indices are on the axes of each space group's standard setting. Each crystal was relaxed beforehand in r²SCAN+rVV10 in VASP. The learned potential PET-MAD ranked its faces and endings, and with D3 chose the arrangement, and but for magnetic metals and some other magnets set the film's thinning and inner displacements and each slab's far face, which DFT holds as they are. r²SCAN+rVV10 in our DFT code (PAW, 480 eV, dipole correction) relaxed up to 6 Å on each side of the interface, and the same atoms of each slab alone, for up to three pairs of endings. The values are those of the pair with the highest work of separation less the cost of its two cuts, which is the potential's less what the bare slabs gain in DFT. Band edges are those of the unstrained bulk crystals in HSE06, plus any spin–orbit shift from r²SCAN in VASP, lined up by the atoms' potentials in each slab's middle, and followed to the interface along any field there.", "check_against_measurements": {"summary": "The valence offsets were compared with published measurements on 103 pairs, whatever face was measured, and the conduction offsets on 40, many of them derived from measured gaps. They were 0.91 and 0.93 eV off (root mean square). Half of the valence offsets were within 0.38 eV, but 19 missed by over 1 eV, and the worst by 3.9 eV. Sorted afterwards, those with a face that is said to be made neutral by a partly filled plane, or with a warning of a field, did no better than predicting no change, and those with a gap of over 6 eV were about 1.2 eV off. The work and the dipole are unchecked. About a fifth of the library was added after this comparison: most of its magnets, ordered alloys and semimetals, every crystal of over 24 atoms, and those with Pr, Nd or a noble gas.", "properties": {"valence offset": {"bar": "missed, with a mean error in a change of 0.92 eV, against a bar of 0.35 and 1.76 for predicting no change", "least_change_taken_as_resolved": "0.95 eV"}, "conduction offset": {"bar": "missed, with a mean error in a change of 0.70 eV, against a bar of 0.35 and 1.42 for predicting no change", "least_change_taken_as_resolved": "0.95 eV"}}}, "known_limit": "Our DFT code often warns that a k-mesh, which is shifted off Γ, lacks the crystal's symmetry. For 107 bulk crystals with that warning, the HSE06 gaps were within 0.1 eV of VASP's. Its effect on the slabs is untested.", "warnings": ["Nothing tests how far the two crystals would react in time, or whether this interface could be grown. Other faces, endings or oxygen contents can give very different values."], "caution": "Some of these results are doubtful; see the notes after them.", "substrate": {"formula": "ZnS", "space_group": "F-43m", "lattice_lengths_A": [5.37, 5.37, 5.37], "face": "(110)", "cells_in_the_ending": 1, "outer_planes_before_relaxing": "ZnS, ZnS at 1.9 Å", "on_the_relaxed_bare_face": "each element's outermost atom lies at a depth of 0.0 Å for S and 0.6 Å for Zn", "hse06_gap_eV": 3.4, "r2scan_rvv10_gap_without_spin_orbit_coupling_eV": 2.7, "spin_orbit_coupling_included": true, "bare_ionisation_energy_eV": 6.79, "bare_electron_affinity_eV": 3.39}, "film": {"formula": "Au2O3", "space_group": "Fdd2", "lattice_lengths_A": [10.542, 12.862, 3.847], "face": "(010)", "cells_in_the_ending": 1, "outer_planes_before_relaxing": "O, Au at 0.5 Å, O at 1.1 Å, Au at 1.6 Å", "on_the_relaxed_bare_face": "each element's outermost atom lies at a depth of 0.0 Å for O and 0.5 Å for Au", "note": "The lattice lengths are the unstrained crystal's, and the bare levels the strained film's.", "hse06_gap_eV": 2.5, "r2scan_rvv10_gap_without_spin_orbit_coupling_eV": 1.28, "spin_orbit_coupling_included": true, "bare_ionisation_energy_eV": 7.59, "bare_electron_affinity_eV": 5.09}, "fit": "2 cells of Au₂O₃(010) on 2 of ZnS(110), with [001] along [1-10], in 40.8 Å² and 110 atoms; the film is strained by +1.9% and −1.3% in the plane and +0.1% along its normal", "values": {"valence_offset_eV": -0.5, "conduction_offset_eV": -1.4, "work_of_separation_J_per_m2": 2.41, "shortest_distance_across_A": 1.97, "interface_dipole_eV": 0.3, "alignment": "staggered (type II), with the lower conduction edge in Au₂O₃ and the higher valence edge in ZnS"}, "standard_errors": {}, "definitions": {"valence_offset_eV": "The film's valence edge less the substrate's.", "conduction_offset_eV": "The film's conduction edge less the substrate's.", "work_of_separation_J_per_m2": "The energy to part the interface into two relaxed slabs, with the film still strained.", "shortest_distance_across_A": "The shortest distance between an atom of the substrate and one of the film.", "interface_dipole_eV": "How far joining raises the film's levels against the substrate's, from where a common vacuum level puts them."}, "search": ["the learned potential PET-MAD, with D3's dispersion, relaxed 32 placings, and has a work of separation of 2.44 J/m² for this one", "ZnS ends, before relaxing and in one cell of its face, in ZnS, ZnS at 1.9 Å", "Au₂O₃ ends, before relaxing and in one cell of its face, in O, Au at 0.5 Å, O at 1.1 Å, Au at 1.6 Å"], "other_endings": [], "bonding": "shortest distance across 1.97 Å (O–Zn, the film's atom first); contacts within 1.17 times their covalent radii and 0.7 Å of both atoms' shortest: O–Zn 4.9 per nm² at 1.97–2.02 Å, Au–S 4.9 per nm² at 2.28–2.32 Å", "structure": {"cell_A": [[3.798, 0.0, 0.0], [0.0, 10.741, 0.0], [0.0, 0.0, 53.76]], "symbols": "Zn S Zn S Zn S Zn S Zn S Zn S Zn S Zn S Zn S Zn S Zn S Zn S Zn S Zn S Zn S Zn S Zn S Zn S Zn S Zn S O Au O Au O O Au O Au O O Au O Au O O Au O Au O O Au O Au O O Au O Au O O Au O Au O O Au O Au O O Au O Au O O Au O Au O O Au O Au O O Au O Au O O Au O Au O O Au O Au O", "substrate_atoms": 40, "positions_from_the_learned_potential_A": [[1.9, 3.07, 7.52], [3.8, 4.12, 6.95], [0.0, 10.74, 8.89], [1.9, 1.34, 9.0], [1.9, 2.7, 10.9], [0.0, 4.05, 10.85], [3.8, 5.37, 12.77], [1.9, 1.34, 12.77], [1.9, 2.69, 14.67], [3.8, 4.03, 14.67], [0.0, 0.0, 16.57], [1.9, 1.34, 16.57], [1.9, 2.69, 18.47], [0.0, 4.03, 18.47], [3.76, 0.01, 20.37], [1.86, 1.35, 20.36], [1.92, 2.71, 22.24], [3.79, 4.03, 22.34], [0.61, 10.6, 24.28], [2.47, 1.23, 23.98], [1.9, 8.44, 7.52], [3.8, 9.49, 6.95], [0.0, 5.37, 8.89], [1.9, 6.71, 9.0], [1.9, 8.07, 10.9], [0.0, 9.42, 10.85], [3.8, 10.74, 12.77], [1.9, 6.71, 12.77], [1.9, 8.06, 14.67], [3.8, 9.4, 14.67], [0.0, 5.37, 16.57], [1.9, 6.71, 16.57], [1.9, 8.06, 18.47], [0.0, 9.4, 18.47], [0.03, 5.33, 20.41], [1.93, 6.67, 20.33], [1.89, 8.09, 22.16], [0.01, 9.41, 22.24], [3.08, 5.28, 24.34], [1.22, 6.65, 23.91], [3.56, 8.87, 46.81], [1.12, 10.18, 46.29], [2.46, 0.85, 46.05], [3.24, 7.67, 45.3], [1.9, 9.11, 44.68], [2.94, 6.42, 43.66], [2.44, 10.33, 43.18], [3.67, 8.91, 42.6], [2.46, 7.48, 42.02], [2.97, 0.64, 41.56], [2.02, 8.7, 40.44], [3.42, 10.18, 39.98], [0.84, 0.87, 39.39], [1.52, 7.66, 38.8], [0.12, 9.14, 38.34], [1.07, 6.45, 37.22], [0.57, 10.34, 36.76], [1.79, 8.91, 36.17], [0.57, 7.5, 35.58], [1.07, 0.64, 35.12], [0.13, 8.7, 34.0], [1.52, 10.18, 33.54], [2.73, 0.87, 32.95], [3.41, 7.66, 32.36], [2.02, 9.14, 31.9], [2.97, 6.45, 30.79], [2.46, 10.35, 30.33], [3.68, 8.93, 29.75], [2.46, 7.5, 29.17], [2.95, 0.67, 28.68], [1.99, 8.71, 27.64], [3.35, 10.16, 27.13], [0.65, 0.84, 26.32], [1.53, 7.73, 25.91], [0.13, 9.13, 25.49], [1.66, 3.5, 46.81], [3.01, 4.81, 46.29], [0.56, 6.22, 46.05], [1.34, 2.3, 45.3], [3.79, 3.74, 44.68], [1.04, 1.05, 43.66], [0.54, 4.96, 43.18], [1.77, 3.54, 42.6], [0.56, 2.11, 42.02], [1.07, 6.01, 41.56], [0.13, 3.33, 40.44], [1.52, 4.81, 39.98], [2.73, 6.24, 39.39], [3.41, 2.29, 38.8], [2.02, 3.77, 38.34], [2.97, 1.08, 37.22], [2.46, 4.97, 36.76], [3.68, 3.54, 36.17], [2.46, 2.12, 35.58], [2.97, 6.01, 35.12], [2.02, 3.33, 34.0], [3.42, 4.81, 33.54], [0.84, 6.24, 32.95], [1.52, 2.29, 32.36], [0.12, 3.77, 31.9], [1.07, 1.08, 30.79], [0.57, 4.97, 30.32], [1.79, 3.56, 29.72], [0.57, 2.13, 29.13], [1.08, 6.02, 28.67], [0.16, 3.34, 27.54], [1.54, 4.84, 27.07], [2.78, 6.24, 26.38], [3.22, 2.35, 25.89], [2.06, 3.9, 25.39]], "relaxed_positions_A": [[1.9, 3.07, 7.52], [3.8, 4.12, 6.95], [0.0, 10.74, 8.89], [1.9, 1.34, 9.0], [1.9, 2.7, 10.9], [0.0, 4.05, 10.85], [3.8, 5.37, 12.77], [1.9, 1.34, 12.77], [1.9, 2.69, 14.67], [3.8, 4.03, 14.67], [0.0, 0.0, 16.57], [1.9, 1.34, 16.57], [1.9, 2.69, 18.47], [0.0, 4.03, 18.47], [3.76, 0.01, 20.36], [1.86, 1.35, 20.37], [1.9, 2.71, 22.25], [3.78, 4.03, 22.34], [0.61, 10.6, 24.26], [2.48, 1.23, 24.0], [1.9, 8.44, 7.52], [3.8, 9.49, 6.95], [0.0, 5.37, 8.89], [1.9, 6.71, 9.0], [1.9, 8.07, 10.9], [0.0, 9.42, 10.85], [3.8, 10.74, 12.77], [1.9, 6.71, 12.77], [1.9, 8.06, 14.67], [3.8, 9.4, 14.67], [0.0, 5.37, 16.57], [1.9, 6.71, 16.57], [1.9, 8.06, 18.47], [0.0, 9.4, 18.47], [0.03, 5.33, 20.4], [1.93, 6.68, 20.34], [1.89, 8.08, 22.17], [0.02, 9.4, 22.24], [3.08, 5.28, 24.32], [1.21, 6.64, 23.94], [3.57, 8.86, 46.79], [1.12, 10.17, 46.27], [2.47, 0.85, 46.03], [3.25, 7.66, 45.28], [1.9, 9.1, 44.66], [2.95, 6.42, 43.64], [2.45, 10.32, 43.16], [3.68, 8.91, 42.58], [2.47, 7.48, 42.0], [2.98, 0.63, 41.54], [2.03, 8.69, 40.42], [3.42, 10.18, 39.96], [0.84, 0.86, 39.37], [1.52, 7.65, 38.78], [0.13, 9.13, 38.32], [1.08, 6.45, 37.2], [0.57, 10.33, 36.74], [1.79, 8.91, 36.16], [0.57, 7.49, 35.56], [1.08, 0.63, 35.1], [0.13, 8.69, 33.98], [1.52, 10.18, 33.52], [2.74, 0.86, 32.93], [3.42, 7.65, 32.34], [2.03, 9.13, 31.88], [2.98, 6.45, 30.77], [2.47, 10.35, 30.32], [3.68, 8.92, 29.75], [2.47, 7.5, 29.16], [2.95, 0.67, 28.67], [1.99, 8.72, 27.65], [3.36, 10.16, 27.12], [0.64, 0.85, 26.33], [1.52, 7.73, 25.92], [0.13, 9.14, 25.49], [1.67, 3.49, 46.79], [3.02, 4.8, 46.27], [0.57, 6.22, 46.03], [1.35, 2.29, 45.28], [3.8, 3.73, 44.66], [1.05, 1.05, 43.64], [0.55, 4.95, 43.16], [1.78, 3.54, 42.58], [0.57, 2.1, 42.0], [1.08, 6.0, 41.54], [0.13, 3.32, 40.42], [1.52, 4.81, 39.96], [2.74, 6.23, 39.37], [3.42, 2.28, 38.78], [2.03, 3.76, 38.32], [2.98, 1.08, 37.2], [2.47, 4.96, 36.74], [3.69, 3.54, 36.16], [2.47, 2.12, 35.56], [2.98, 6.0, 35.1], [2.03, 3.32, 33.98], [3.42, 4.81, 33.52], [0.84, 6.23, 32.93], [1.52, 2.28, 32.34], [0.13, 3.76, 31.88], [1.08, 1.08, 30.77], [0.58, 4.97, 30.3], [1.79, 3.55, 29.71], [0.58, 2.13, 29.12], [1.09, 6.03, 28.67], [0.17, 3.35, 27.54], [1.54, 4.84, 27.07], [2.76, 6.25, 26.4], [3.22, 2.35, 25.9], [2.08, 3.91, 25.4]], "largest_force_eV_per_A": 0.027}, "notes_on_the_results": {"warnings": ["Alone, the slab of Au₂O₃ has states deep in its gap, as a face that isn't fully reconstructed does. Its bare levels, the dipole and the work may therefore be far from a real surface's, and so may the line-up where the crystals hardly bond."]}, "run_times": ["structure search with the learned potential PET-MAD and D3 (110 atoms): 188 s on 16 vCPUs (AMD EPYC).", "r²SCAN+rVV10 potentials and edges of a bulk crystal in our DFT code, 2 runs (2 to 10 atoms): 4 to 10 s each on 16 vCPUs (AMD EPYC).", "HSE06 band edges of a bulk crystal in our DFT code, 2 runs (2 to 10 atoms): 9 to 13 s each on 16 vCPUs (AMD EPYC, Intel Xeon).", "r²SCAN+rVV10 relaxation of a slab in our DFT code, 3 runs (40 to 110 atoms): 22 to 218 s each on 16 vCPUs (AMD EPYC).", "r²SCAN+rVV10 single point of a slab in our DFT code, 3 runs (40 to 110 atoms): 12 to 159 s each on 16 vCPUs (AMD EPYC)."]}